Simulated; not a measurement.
{"series": "Reactions of ZrH2Cl2 in the gas: exchange at Zr–Cl", "what_changes": "the other molecule", "about": "These values are gathered from the members' own records, and the series may have further members that aren't given here. A pair of members is compared in the methods that have both. The methods disagree on it if two put it in opposite orders, each by more than any stated margin, and it's otherwise too close to tell if one is within that margin. Signs are counted likewise. A percentage is null where the mean size is within the margin. Agreement between methods doesn't show that they're right.", "quantities": [{"quantity": "the reaction's enthalpy at 298 K, in kJ/mol", "methods_and_checks": ["Single points in def2-TZVPD in PySCF, on ωB97X-D3(BJ) structures (or in a few cases ωB97X-V's) that the learned potential OrbMol-v2 proposed, with harmonic thermal terms. Each is one reaction of free molecules in the gas, which was listed by rule, and the pair may react faster in another way. Against measurements on small molecules, ωB97M-V missed three of our five marks. Its reaction enthalpies are off by 7 kJ/mol on average (8%) in 27 cases with no transition metal, which passed, and by 20 (24%) in 14 with one, which missed. Its 16 rates of abstraction are off threefold on average, which passed. Its 12 other rates are off twentyfold, and their changes between like cases by 106%, which missed. The worst are its only two of transition metals: Ti(NMe2)4 with NH3 is ten million times too slow, for no known reason, and Fe(CO)4 with H2, which changes spin, 20,000 times too fast. Its 20 activation energies are off by 7 kJ/mol (42%), which missed. In that order CCSD(T), which lacks that Ti case, is off by 6%, 16%, elevenfold, eightfold and 21%. Four more cases have no calculated rate. Nearly all the rates are of silanes and germanes, and none is of Mo, W, Ru, Rh or Ir, nor of an exchange between centres, a silylation, an addition to an oxo or a transfer of O."], "members": [{"member": "ZrH2Cl2 + AlH3 → ZrH3Cl + AlH2Cl", "note": "Its own record has doubts.", "ωB97M-V": 53.1, "PW6B95-D3(BJ)": 57.1, "PBE0-D3(BJ)": 56.9, "r²SCAN-D4": 58.3}, {"member": "ZrH2Cl2 + BH3 → ZrH3Cl + BH2Cl", "note": "Its own record has doubts.", "ωB97M-V": 117.3, "PW6B95-D3(BJ)": 118.8, "PBE0-D3(BJ)": 117.1, "r²SCAN-D4": 122.3}, {"member": "ZrH2Cl2 + H2 → ZrH3Cl + HCl", "ωB97M-V": 203.9, "PW6B95-D3(BJ)": 210.4, "PBE0-D3(BJ)": 206.5, "r²SCAN-D4": 217.3}, {"member": "ZrH2Cl2 + SiH4 → ZrH3Cl + SiH3Cl", "ωB97M-V": 129.4, "PW6B95-D3(BJ)": 134.4, "PBE0-D3(BJ)": 133.3, "r²SCAN-D4": 138.4}], "agreement": {"margin": 4.0, "all methods": {"on_each_member's_sign": {"agree": 4, "disagree": 0}, "on_each_pair's_order": {"agree": 6, "disagree": 0}}, "PW6B95-D3(BJ) against ωB97M-V": {"on_each_member's_sign": {"agree": 4, "disagree": 0}, "on_each_pair's_order": {"agree": 6, "disagree": 0}, "mean_difference": 4.25, "mean_absolute_difference_as_percent_of_the_mean_size": 3.4, "mean_absolute_difference_in_changes_between_members_as_percent_of_their_mean_size": 3.4}, "PBE0-D3(BJ) against ωB97M-V": {"on_each_member's_sign": {"agree": 4, "disagree": 0}, "on_each_pair's_order": {"agree": 6, "disagree": 0}, "mean_difference": 2.52, "mean_absolute_difference_as_percent_of_the_mean_size": 2.1, "mean_absolute_difference_in_changes_between_members_as_percent_of_their_mean_size": 2.9}, "r²SCAN-D4 against ωB97M-V": {"on_each_member's_sign": {"agree": 4, "disagree": 0}, "on_each_pair's_order": {"agree": 6, "disagree": 0}, "mean_difference": 8.15, "mean_absolute_difference_as_percent_of_the_mean_size": 6.5, "mean_absolute_difference_in_changes_between_members_as_percent_of_their_mean_size": 6.2}}}]}